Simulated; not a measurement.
{"reaction": "AlH(CH3)2 + Br → Al(CH3)2 + HBr", "what": "Abstraction in the gas: Br takes H from Al.", "about": "One reaction of two uncharged molecules in the gas. The first is a precursor for atomic layer or chemical vapour deposition, a fragment of one or the product of its earlier exchanges, and the other a co-reactant, etchant, by-product or radical that it may meet. Such reactions run where doses overlap, and are only analogues of those on a surface. The reaction was listed by rule, so the same pair may react faster in another way, and its molecules may never have been made. Each is taken as a monomer, though some, such as BH3 and many of Al's, dimerise. Formulas show which atoms are joined, and no multiple bonds.", "method": {"program": "PySCF 2.15.1, in Gaussian basis sets with density fitting. Elements beyond Kr have scalar-relativistic core potentials, and lighter ones no relativity.", "search": "The learned potential OrbMol-v2 searched each molecule's shapes, conformers and spins. It sought the path from random guesses with the bonds half made, and by drawing the free molecules together, and followed each saddle down on both sides. Isomers of one complex are taken to interconvert freely.", "structures": "The lowest few forms of each molecule and the lowest path's saddles were relaxed in ωB97X-D3(BJ), in def2-TZVP with def2-SVP on C and H. So were that path's intermediates, and the reactants' complex and the deepest one where the potential binds them by over 34 kJ/mol, in one whole spin. That functional also gave the harmonic vibrations (by finite differences), the dipoles, the Mayer bond orders and the Hirshfeld charges, whose free atoms are spherical, spin-restricted Hartree–Fock ones.", "energies": "Single points on those structures in def2-TZVPD, with no counterpoise correction. ωB97M-V is the main method, and each molecule has the spin that is lowest in it. Open shells are unrestricted, and so is a singlet saddle, pair's complex or molecule with a partly filled d shell, where ωB97X-D3(BJ) finds that lower. Those states were tested for stability only in that functional, from which the others start. The d⁰ molecules of Cr, Ru and Os were tested too, unless a doubt says otherwise, but are taken as open shells only where all four functionals prefer that by 8 kJ/mol or more, since exact exchange favours it. Other singlet molecules are restricted and untested. r²SCAN has no exact exchange, and usually puts barriers too low. Spin–orbit coupling is left out, but for the levels of free O, OH and halogen atoms, which are from separate first-order PBE0 runs in our DFT code.", "CCSD(T)": "On restricted Hartree–Fock orbitals with a frozen core, in def2-TZVPP, plus MP2's change on going to def2-QZVPP. It isn't extrapolated to a complete basis. Transition metals' outer s and p shells, and the d shells of Ga to Br and In to I, are correlated in these valence bases with no counterpoise correction, which overbinds their saddles and complexes (by up to 26 kJ/mol, or 39%, in a few tests in MP2).", "thermal_terms": "Ideal gases at 1 bar, of rigid rotors with unscaled harmonic vibrations, each in one conformer. The entropy of modes under about 100 cm⁻¹ is damped by Grimme's formula. All the methods share these terms.", "rates": "Transition-state theory from the free reactants over each saddle, with Eckart's tunnelling. That is in series with their meeting, as hard spheres 5 Å across, and with the products' parting, by detailed balance with such a meeting (or for a single product, with its falling apart at kT/h). They're forward rates, in the limit of high pressure, with any complex in a steady state. An error of 10 kJ/mol changes one eightfold at 300 °C. The shared entropies' error can be tenfold too, and isn't in the spread."}, "known_errors": ["Against measurements on small molecules, ωB97M-V missed three of our five marks. Its reaction enthalpies are off by 7 kJ/mol on average (8%) in 27 cases with no transition metal, which passed, and by 20 (24%) in 14 with one, which missed. Its 16 rates of abstraction are off threefold on average, which passed. Its 12 other rates are off twentyfold, and their changes between like cases by 106%, which missed. The worst are its only two of transition metals: Ti(NMe2)4 with NH3 is ten million times too slow, for no known reason, and Fe(CO)4 with H2, which changes spin, 20,000 times too fast. Its 20 activation energies are off by 7 kJ/mol (42%), which missed. In that order CCSD(T), which lacks that Ti case, is off by 6%, 16%, elevenfold, eightfold and 21%. Four more cases have no calculated rate. Nearly all the rates are of silanes and germanes, and none is of Mo, W, Ru, Rh or Ir, nor of an exchange between centres, a silylation, an addition to an oxo or a transfer of O.", "In 47 random cases with a rate, most of them small, a separate search from other random starts gave one over ten times higher in 1 (2%), by 300,000 times, and over ten times lower in 2.", "DFT refines only the potential's lowest saddle for a stage, unless that fails. "], "molecules": {"AlH(CH3)2": {"spin": "singlet", "reacting_bonds": ["Al–H 1.59 Å, order 0.94"], "charges_e": ["Al +0.55"], "dipole_D": 0.75, "symmetry_number": 2}, "Br": {"spin": "doublet", "dipole_D": 0.0, "symmetry_number": 1}, "Al(CH3)2": {"spin": "doublet", "charges_e": ["Al +0.37"], "dipole_D": 0.54, "symmetry_number": 2}, "HBr": {"spin": "singlet", "reacting_bonds": ["Br–H 1.42 Å, order 0.99"], "charges_e": ["Br -0.10"], "dipole_D": 0.95, "symmetry_number": 1}}, "reaction_enthalpy_at_298_K_kJ_mol": {"ωB97M-V": 5.3, "PW6B95-D3(BJ)": -11.5, "PBE0-D3(BJ)": -21.3, "r²SCAN-D4": -24.1, "CCSD(T)": -7.6, "range": "29.4 kJ/mol, 211% of their mean size", "signs": "differ"}, "of_which_zero_point_kJ_mol": -3.0, "reaction_entropy_at_298_K_J_mol_K": 17.5, "ωB97M-V_reaction_free_energy_at_1_bar_kJ_mol": {"100 °C": -1.3, "200 °C": -3.2, "300 °C": -5.0, "400 °C": -6.7}, "paths": [{"whole_spin": "doublet", "tries": 80, "path": "The lowest found. A lower one may exist.", "stages": [{"no_barrier": "On the potential the free products can fall together into the reactants' complex with no barrier. ωB97X-D3(BJ) single points at 18 places on that approach, from +3 to -115 kJ/mol over those molecules in their lowest spins, show none over 4 kJ/mol, though one between two of them wouldn't show, and that functional and basis tend to bind more than ωB97M-V does."}], "lowest_complexes_found": [{"what": "the reactants' complex", "enthalpy_over_the_free_reactants_at_298_K_kJ_mol": {"ωB97M-V": -117.4, "PW6B95-D3(BJ)": -131.5, "PBE0-D3(BJ)": -136.8, "r²SCAN-D4": -154.1, "range": "36.7 kJ/mol, 27% of their mean size", "signs": "agree"}, "entropy_at_298_K_J_mol_K": -98.9, "parting": ["Al–H 1.59 Å, order 0.94"], "forming": ["Br–H 3.30 Å, order 0.00"], "other_bonds_between_the_two": ["Al–Br 2.28 Å, order 1.07"], "charge_on_the_first_reactants_atoms_e": 0.24, "spin_on_them": 0.96}]}], "rates": {"no_saddle": "The methods enter only by the reaction's free energy, so their agreement says nothing of the rate's error.", "°C": [100, 200, 300, 400], "log10_rate_constant_cm3_per_molecule_and_s": {"ωB97M-V": [-9.6, -9.5, -9.5, -9.4], "PW6B95-D3(BJ)": [-9.4, -9.4, -9.3, -9.3], "PBE0-D3(BJ)": [-9.4, -9.4, -9.3, -9.3], "r²SCAN-D4": [-9.4, -9.4, -9.3, -9.3], "CCSD(T)": [-9.4, -9.4, -9.3, -9.3], "range": [0.2, 0.1, 0.2, 0.1]}, "ωB97M-V_log10_chance_per_collision": [-0.2, -0.2, -0.1, -0.1], "ωB97M-V_limited_at_300_°C_by": "the reactants' meeting, so this is only a ceiling, and the need to line up can make the real rate far lower"}, "doubts": ["Some of these results are doubtful; see the notes after them."], "notes_on_the_results": {"doubts": ["At 100 °C and 1 bar a complex's free energy in ωB97M-V is 79 kJ/mol under both the free reactants' and the products'. So once collisions have cooled it the pair can be held there, and the products may come far more slowly than this rate, which counts only free reactants."]}, "run_times": ["search over shapes, conformers and spins, with the learned potential OrbMol-v2, 3 runs (2 to 10 atoms): 14 to 23 s each on 4 vCPUs (AMD EPYC).", "ωB97X-D3(BJ) relaxations and vibrations, and single points in four functionals, in PySCF, 4 runs (1 to 10 atoms): 7 to 219 s each on 4 vCPUs (AMD EPYC).", "search for a reaction's path, with the learned potential OrbMol-v2 (11 atoms): 179 s on 16 vCPUs (AMD EPYC).", "ωB97X-D3(BJ) single points along a path, in PySCF (11 atoms): 285 s on 4 vCPUs (AMD EPYC).", "ωB97X-D3(BJ) relaxation of a complex, its vibrations, and single points in four functionals, in PySCF (11 atoms): 441 s on 4 vCPUs (AMD EPYC).", "CCSD(T) in a triple-zeta basis, and MP2 in that and a quadruple-zeta one, in PySCF, 3 runs (1 to 10 atoms): 5 to 158 s each on 4 vCPUs (AMD EPYC).", "CCSD(T) in a triple-zeta basis, and MP2 in that and a quadruple-zeta one, in PySCF (9 atoms): 197 s on 8 vCPUs (AMD EPYC)."]}